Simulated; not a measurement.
{"subject": "A substitution in water: the Si–O bond of Si(OSiH₃)₃–OH, attacked in water by water, helped by acetic acid, with 3 further water molecules", "context": "The cluster is a free molecule that stands for one site of SiO₂, with no lattice to hold it. The etchant is met in etchants and developers with acetic acid. Clusters and etchants are crossed systematically, so this needn't be a workable etch, and one step's rate isn't a film's etch rate.", "cluster_smiles": "[SiH3]O[Si:1](O[SiH3])(O[SiH3])[OH:2]", "etchant_smiles": "[OH2:3].CC(O)=O", "numbered_atoms": "1 is the centre, 2 leaves it, and 3 or an atom like it attacks. Protons on N, O, S and halogens are free to move, so the names are of the starting forms.", "total_charge": 0, "method": {"search": "A learned potential (OrbMol-v2), with a correction for the solvent that we fitted to DFT, searched at random for the complexes, intermediates and saddles, with protons passing directly or by way of the other molecules. It kept only paths on which the named etchant breaks the named bond, though a water may bind the centre too, and which leave the cluster's other bonds whole. So an attack by another of the molecules, on another bond or on a capping group may be faster. Most of that search ran on a quicker network that we taught to copy the potential, which then refined the lowest. All structures are closed shells, so no path by way of radicals, or of the solid's own electrons and holes, was searched.", "structures_and_vibrations": "B3LYP-D4 in PySCF, in a C-PCM continuum of water with SMD's radii (but at least 2 Å for metals), then converged the lowest candidates, followed each saddle downhill to both its ends by relaxations in short steps, and gave the vibrations, by differences of its forces. Its basis is def2-SVP on H to F, and def2-TZVP on heavier atoms without the main groups' f functions, with diffuse functions on N, chalcogens and halogens. Every structure, vibration and energy here is from DFT or beyond. ", "energies": "Final energies are single points by PySCF, in the def2-TZVPD basis with density fitting, in SMD's continuum of water at 25 °C, with SMD18's radii for Br and I and at least 2 Å for each metal. Elements past Kr have def2's scalar-relativistic core potentials, and there is no other relativity, no spin–orbit coupling and no counterpoise correction. The second continuum is C-PCM, with 1.2 times the van der Waals radii (1.32 Å for H, and at least 2.4 Å for metals) and no surface tensions. The values in a vacuum are on the same structures. There most ions with two or more negative charges don't bind their last electrons, which only the basis holds in.", "charges_and_bond_orders": "Charges, Wiberg's bond orders (both in intrinsic atomic orbitals) and frontier levels are ωB97M-V's in SMD. Atoms are numbered by their lines in that point's own structure, and angles are in degrees.", "free_energies": "A free energy adds to each method's energy the zero-point and thermal terms of a rigid rotor and harmonic oscillator, with Grimme's free-rotor entropy for soft modes, at 1 mol/L. Each state is the lowest arrangement that was found for it, with no symmetry number or entropy of conformers, so values are for one bond. Changes of conformer and of hydrogen bonds, the moves of protons away from an intermediate's centre or within the reactants' and products' complexes, and a metal's uptake of water are all taken to be fast.", "barriers_and_rates": "The barrier is the largest rise in free energy along the path, from the separate reactants, their complex, or any intermediate that is reached before that rise's top. B3LYP-D4, with estimated thermal terms, judges which minima off the path are so reached. But where such a minimum seemed deep enough to raise the barrier, and its way in lay within about 30 kJ/mol of that top, ωB97M-V at 25 °C settles it for all methods. Every method's barrier is along the path that is lowest by ωB97M-V, which needn't be its own lowest. Rates are Eyring's, with no tunnelling or recrossing. The continuum is that of pure water at 25 °C at every temperature, which is a rough stand-in for a hot or concentrated bath, and its own entropy is counted in the energy. Bringing molecules together costs a gas's entropy here, so a barrier from the separate reactants probably grows too fast with temperature, by roughly 15 kJ/mol in 100 K, and these rates give no reliable activation energy."}, "known_errors": "These calculations missed their check against measurements, in every method. On 31 measured rates of molecules in water, ωB97M-V's barriers are 13 kJ/mol (17%) off on average, which is over a hundredfold in rate. It orders 49 of 53 clearly different pairs of molecules' rates rightly, but its differences are about as far off as the measured ones are large. Against 19 etch rates of Si, Ge and their compounds, each taken as one site's barrier, it's 27 kJ/mol (30%) off, and orders only 16 of 21 clear pairs rightly, so it doesn't predict selectivities. Its 22 activation energies are 30 kJ/mol (51%) too low on average. No molecule tested an oxidation, fluoride's attack on Si, or any bond of Si or Ge but Si–O, and nothing tested HfO₂, ZrO₂, a low-k film or any III–V compound but AlN. For Si–O bonds, ωB97M-V's barriers are 13 kJ/mol (19%) too high on average for four methylsiloxanes with H₃O⁺ and OH⁻, but 30 (30%) too low against six etch rates of silica. Water's own path also runs in such a bath, so a barrier above water's doesn't mean that this etchant slows the step. In our own tests, three new searches in place of the one, with an earlier and less thorough way of following them up, moved 102 barriers by 4 kJ/mol (6%) on average, 13 of them by over 10, and by at most 26. Converging and vibrating the structures again in a triple-zeta basis on every atom moved 21 smaller cases' barriers by 1.2 kJ/mol (1.4%) on average, and by at most 4. The forces leave out the grid's response. Adding it, on a finer grid, moved 34 structures' free energies by 0.3 kJ/mol on average (0.4% of a typical barrier), and by at most 3.", "separate_reactants": {"about": "The zero of every level is the cluster alone at 1 mol/L, and the etchant together with its waters at 1 mol/L, each in the continuum. The etchant's waters are arranged as in a further search, for forms with fewer hydrogen bonds, whose softer vibrations lower the free energy. ", "cluster": {"centre": "Si2", "centre's_charge": 1.96, "centre's_neighbours": [{"atoms": "Si2–O1", "group": "OH, which leaves", "length_ang": 1.63, "bond_order": 0.76, "charge": -0.91, "hydrogen_bonds_accepted": 0}, {"atoms": "Si2–O3", "group": "O(Si)", "length_ang": 1.622, "bond_order": 0.72, "charge": -1.02, "hydrogen_bonds_accepted": 0, "angle_from_the_leaving_atom": 111}, {"atoms": "Si2–O5", "group": "O(Si)", "length_ang": 1.616, "bond_order": 0.73, "charge": -1.02, "hydrogen_bonds_accepted": 0, "angle_from_the_leaving_atom": 106}, {"atoms": "Si2–O7", "group": "O(Si)", "length_ang": 1.622, "bond_order": 0.72, "charge": -1.02, "hydrogen_bonds_accepted": 0, "angle_from_the_leaving_atom": 111}], "highest_filled_eV": -11.045, "lowest_empty_eV": 0.694}, "etchant_with_its_waters": {"molecules": "C₂H₄O₂ + 4 H₂O", "highest_filled_eV": -10.804, "imaginary_modes_counted_as_real_per_cm": ["11i"]}}, "mechanism": "associative: the centre takes a new group, and the bond breaks afterwards", "lowest_path_found": [{"point": "the reactants' complex", "molecules": "Si₄H₁₀O₄ + C₂H₄O₂ + 4 H₂O", "free_energy_at_25_C_kJ_per_mol": {"ωB97M-V": 17.5, "PBE0-D3(BJ)": 13.8, "r²SCAN-D4": 12.4, "LC-ωPBE-D3(BJ)": 15.2, "ωB97M-V in C-PCM": 20.8}, "energy_without_thermal_terms_by_ωB97M-V_kJ_per_mol": -55.2, "centre": "Si3", "centre's_charge": 1.94, "centre's_neighbours": [{"atoms": "Si3–O8", "group": "OH, which leaves", "length_ang": 1.623, "bond_order": 0.77, "charge": -0.9, "hydrogen_bonds_accepted": 1}, {"atoms": "Si3–O2", "group": "O(Si)", "length_ang": 1.619, "bond_order": 0.73, "charge": -1.01, "hydrogen_bonds_accepted": 0, "angle_from_the_leaving_atom": 107}, {"atoms": "Si3–O4", "group": "O(Si)", "length_ang": 1.621, "bond_order": 0.72, "charge": -1.01, "hydrogen_bonds_accepted": 0, "angle_from_the_leaving_atom": 111}, {"atoms": "Si3–O6", "group": "O(Si)", "length_ang": 1.627, "bond_order": 0.72, "charge": -1.01, "hydrogen_bonds_accepted": 0, "angle_from_the_leaving_atom": 110}]}, {"point": "saddle 1", "what": "Between the two ends of its descents, Si3–O9 forms.", "unstable_mode_per_cm": "91i", "that_mode_mostly_changes": ["Si3–O9"], "free_energy_at_25_C_kJ_per_mol": {"ωB97M-V": 59.3, "PBE0-D3(BJ)": 64.2, "r²SCAN-D4": 57.8, "LC-ωPBE-D3(BJ)": 64.3, "ωB97M-V in C-PCM": 58.2}, "energy_without_thermal_terms_by_ωB97M-V_kJ_per_mol": -19.0, "centre": "Si3", "centre's_charge": 1.89, "centre's_neighbours": [{"atoms": "Si3–O8", "group": "OH, which leaves", "length_ang": 1.662, "bond_order": 0.69, "charge": -0.85, "hydrogen_bonds_accepted": 2}, {"atoms": "Si3–O2", "group": "O(Si)", "length_ang": 1.677, "bond_order": 0.64, "charge": -1.02, "hydrogen_bonds_accepted": 0, "angle_from_the_leaving_atom": 99}, {"atoms": "Si3–O4", "group": "O(Si)", "length_ang": 1.638, "bond_order": 0.71, "charge": -1.01, "hydrogen_bonds_accepted": 0, "angle_from_the_leaving_atom": 117}, {"atoms": "Si3–O6", "group": "O(Si)", "length_ang": 1.633, "bond_order": 0.72, "charge": -1.01, "hydrogen_bonds_accepted": 0, "angle_from_the_leaving_atom": 117}, {"atoms": "Si3–O9", "group": "OH₂", "length_ang": 2.251, "bond_order": 0.23, "charge": -0.74, "hydrogen_bonds_accepted": 0, "angle_from_the_leaving_atom": 81}], "other_imaginary_modes_counted_as_real_per_cm": ["32i"]}, {"point": "intermediate 1", "what": "an adduct", "molecules": "Si₄H₁₂O₅ + C₂H₄O₂ + 3 H₂O", "free_energy_at_25_C_kJ_per_mol": {"ωB97M-V": 57.4, "PBE0-D3(BJ)": 59.5, "r²SCAN-D4": 53.1, "LC-ωPBE-D3(BJ)": 59.2, "ωB97M-V in C-PCM": 57.4}, "energy_without_thermal_terms_by_ωB97M-V_kJ_per_mol": -23.8, "centre": "Si3", "centre's_charge": 1.87, "centre's_neighbours": [{"atoms": "Si3–O8", "group": "OH, which leaves", "length_ang": 1.679, "bond_order": 0.68, "charge": -0.85, "hydrogen_bonds_accepted": 2}, {"atoms": "Si3–O2", "group": "O(Si)", "length_ang": 1.712, "bond_order": 0.6, "charge": -1.03, "hydrogen_bonds_accepted": 0, "angle_from_the_leaving_atom": 95}, {"atoms": "Si3–O4", "group": "O(Si)", "length_ang": 1.656, "bond_order": 0.69, "charge": -1.02, "hydrogen_bonds_accepted": 0, "angle_from_the_leaving_atom": 119}, {"atoms": "Si3–O6", "group": "O(Si)", "length_ang": 1.652, "bond_order": 0.69, "charge": -1.01, "hydrogen_bonds_accepted": 0, "angle_from_the_leaving_atom": 118}, {"atoms": "Si3–O9", "group": "OH₂", "length_ang": 1.97, "bond_order": 0.36, "charge": -0.71, "hydrogen_bonds_accepted": 0, "angle_from_the_leaving_atom": 85}]}, {"point": "saddle 2", "what": "Between the two ends of its descents, Si3–O8 breaks, H28 moves from O9 to O13 and H32 moves from O12 to O8.", "unstable_mode_per_cm": "626i", "that_mode_mostly_changes": ["O12–H32", "O8–H32"], "free_energy_at_25_C_kJ_per_mol": {"ωB97M-V": 79.2, "PBE0-D3(BJ)": 71.1, "r²SCAN-D4": 62.3, "LC-ωPBE-D3(BJ)": 74.9, "ωB97M-V in C-PCM": 76.0}, "energy_without_thermal_terms_by_ωB97M-V_kJ_per_mol": 9.8, "centre": "Si3", "centre's_charge": 1.89, "centre's_neighbours": [{"atoms": "Si3–O8", "group": "OH₂, which leaves", "length_ang": 1.848, "bond_order": 0.46, "charge": -0.77, "hydrogen_bonds_accepted": 0}, {"atoms": "Si3–O2", "group": "O(Si)", "length_ang": 1.662, "bond_order": 0.69, "charge": -1.02, "hydrogen_bonds_accepted": 0, "angle_from_the_leaving_atom": 87}, {"atoms": "Si3–O4", "group": "O(Si)", "length_ang": 1.713, "bond_order": 0.59, "charge": -1.03, "hydrogen_bonds_accepted": 0, "angle_from_the_leaving_atom": 175}, {"atoms": "Si3–O6", "group": "O(Si)", "length_ang": 1.655, "bond_order": 0.69, "charge": -1.01, "hydrogen_bonds_accepted": 0, "angle_from_the_leaving_atom": 90}, {"atoms": "Si3–O9", "group": "OH₂", "length_ang": 1.728, "bond_order": 0.57, "charge": -0.73, "hydrogen_bonds_accepted": 0, "angle_from_the_leaving_atom": 86}], "other_changing_bonds": [{"atoms": "O8–H32", "length_ang": 1.185, "bond_order": 0.43}, {"atoms": "O9–H28", "length_ang": 1.037, "bond_order": 0.61}, {"atoms": "O12–H32", "length_ang": 1.23, "bond_order": 0.4}, {"atoms": "O13–H28", "length_ang": 1.485, "bond_order": 0.21}]}, {"point": "the products' complex", "molecules": "Si₄H₁₀O₄ + C₂H₄O₂ + 4 H₂O", "free_energy_at_25_C_kJ_per_mol": {"ωB97M-V": 24.2, "PBE0-D3(BJ)": 20.3, "r²SCAN-D4": 19.4, "ωB97M-V in C-PCM": 25.5}, "energy_without_thermal_terms_by_ωB97M-V_kJ_per_mol": -53.7, "centre": "Si3", "centre's_charge": 1.94, "centre's_neighbours": [{"atoms": "Si3–O8", "group": "OH₂, which leaves", "length_ang": 3.701, "bond_order": 0, "charge": -0.77, "hydrogen_bonds_accepted": 1}, {"atoms": "Si3–O2", "group": "O(Si)", "length_ang": 1.622, "bond_order": 0.72, "charge": -1.01, "hydrogen_bonds_accepted": 0}, {"atoms": "Si3–O4", "group": "O(Si)", "length_ang": 1.624, "bond_order": 0.73, "charge": -1.01, "hydrogen_bonds_accepted": 0}, {"atoms": "Si3–O6", "group": "O(Si)", "length_ang": 1.615, "bond_order": 0.74, "charge": -1.01, "hydrogen_bonds_accepted": 0}, {"atoms": "Si3–O15", "group": "OH", "length_ang": 1.627, "bond_order": 0.76, "charge": -0.9, "hydrogen_bonds_accepted": 1}]}], "barrier": {"at_25_C_kJ_per_mol": {"ωB97M-V": 79.2, "PBE0-D3(BJ)": 71.1, "r²SCAN-D4": 62.3, "LC-ωPBE-D3(BJ)": 74.9, "ωB97M-V in C-PCM": 76.0}, "range_over_the_methods_kJ_per_mol": 16.9, "that_range_as_percent_of_ωB97M-V's_barrier": 21, "by_ωB97M-V_it_runs": "from the separate reactants to saddle 2", "its_parts_by_ωB97M-V_kJ_per_mol": {"energy_in_a_vacuum": -17.9, "the_continuum": 27.7, "zero_point_energy": 1.8, "thermal_enthalpy": -7.7, "minus_T_times_entropy": 75.4}, "the_same_rise_by_the_structures'_B3LYP-D4_kJ_per_mol": 78.2}, "rates": [{"celsius": 25, "barrier_by_ωB97M-V_kJ_per_mol": 79.2, "log10_of_the_rate_per_second_with_1_mol_per_L_of_etchant": {"ωB97M-V": -1.1, "PBE0-D3(BJ)": 0.3, "r²SCAN-D4": 1.9, "LC-ωPBE-D3(BJ)": -0.3, "ωB97M-V in C-PCM": -0.5}, "log10_of_the_dilute_rate_constant_from_the_separate_reactants_by_ωB97M-V_L_per_mol_s": -1.1}, {"celsius": 80, "barrier_by_ωB97M-V_kJ_per_mol": 92.5, "log10_of_the_rate_per_second_with_1_mol_per_L_of_etchant": {"ωB97M-V": -0.8, "PBE0-D3(BJ)": 0.4, "r²SCAN-D4": 1.7, "LC-ωPBE-D3(BJ)": -0.2, "ωB97M-V in C-PCM": -0.3}}], "another_path": {"mechanism": "associative: the centre takes a new group, and the bond breaks afterwards", "points": ["the reactants' complex", "saddle 1", "intermediate 1", {"point": "saddle 3", "what": "Between the two ends of its descents, H28 moves from O9 to O13 and H32 moves from O12 to O8.", "unstable_mode_per_cm": "666i", "that_mode_mostly_changes": ["O12–H32", "O8–H32"], "free_energy_at_25_C_kJ_per_mol": {"ωB97M-V": 82.7, "PBE0-D3(BJ)": 76.0, "r²SCAN-D4": 66.2, "LC-ωPBE-D3(BJ)": 77.1, "ωB97M-V in C-PCM": 84.5}, "energy_without_thermal_terms_by_ωB97M-V_kJ_per_mol": 11.3, "centre": "Si3", "centre's_charge": 1.88, "centre's_neighbours": [{"atoms": "Si3–O8", "group": "OH₂, which leaves", "length_ang": 1.794, "bond_order": 0.51, "charge": -0.79, "hydrogen_bonds_accepted": 0}, {"atoms": "Si3–O2", "group": "O(Si)", "length_ang": 1.66, "bond_order": 0.69, "charge": -1.01, "hydrogen_bonds_accepted": 0, "angle_from_the_leaving_atom": 89}, {"atoms": "Si3–O4", "group": "O(Si)", "length_ang": 1.747, "bond_order": 0.56, "charge": -1.01, "hydrogen_bonds_accepted": 1, "angle_from_the_leaving_atom": 173}, {"atoms": "Si3–O6", "group": "O(Si)", "length_ang": 1.66, "bond_order": 0.67, "charge": -1.01, "hydrogen_bonds_accepted": 0, "angle_from_the_leaving_atom": 94}, {"atoms": "Si3–O9", "group": "OH₂", "length_ang": 1.733, "bond_order": 0.57, "charge": -0.72, "hydrogen_bonds_accepted": 0, "angle_from_the_leaving_atom": 85}], "other_changing_bonds": [{"atoms": "O8–H32", "length_ang": 1.19, "bond_order": 0.43}, {"atoms": "O9–H28", "length_ang": 1.057, "bond_order": 0.58}, {"atoms": "O12–H32", "length_ang": 1.22, "bond_order": 0.41}, {"atoms": "O13–H28", "length_ang": 1.435, "bond_order": 0.24}], "other_imaginary_modes_counted_as_real_per_cm": ["44i"]}, {"point": "intermediate 2", "what": "an adduct", "molecules": "Si₄H₁₂O₅ + C₂H₄O₂ + 3 H₂O", "free_energy_at_25_C_kJ_per_mol": {"ωB97M-V": 57.5, "PBE0-D3(BJ)": 59.5, "r²SCAN-D4": 53.3, "LC-ωPBE-D3(BJ)": 60.2, "ωB97M-V in C-PCM": 56.3}, "energy_without_thermal_terms_by_ωB97M-V_kJ_per_mol": -28.3, "centre": "Si3", "centre's_charge": 1.87, "centre's_neighbours": [{"atoms": "Si3–O8", "group": "OH₂, which leaves", "length_ang": 1.955, "bond_order": 0.36, "charge": -0.7, "hydrogen_bonds_accepted": 0}, {"atoms": "Si3–O2", "group": "O(Si)", "length_ang": 1.652, "bond_order": 0.69, "charge": -1.01, "hydrogen_bonds_accepted": 0, "angle_from_the_leaving_atom": 87}, {"atoms": "Si3–O4", "group": "O(Si)", "length_ang": 1.717, "bond_order": 0.59, "charge": -1.03, "hydrogen_bonds_accepted": 0, "angle_from_the_leaving_atom": 178}, {"atoms": "Si3–O6", "group": "O(Si)", "length_ang": 1.656, "bond_order": 0.68, "charge": -1.02, "hydrogen_bonds_accepted": 0, "angle_from_the_leaving_atom": 84}, {"atoms": "Si3–O15", "group": "OH", "length_ang": 1.679, "bond_order": 0.68, "charge": -0.87, "hydrogen_bonds_accepted": 1, "angle_from_the_leaving_atom": 85}]}, {"point": "saddle 4", "what": "Between the two ends of its descents, Si3–O8 breaks.", "unstable_mode_per_cm": "93i", "that_mode_mostly_changes": ["Si3–O8"], "free_energy_at_25_C_kJ_per_mol": {"ωB97M-V": 60.6, "PBE0-D3(BJ)": 65.5, "r²SCAN-D4": 59.2, "LC-ωPBE-D3(BJ)": 65.5, "ωB97M-V in C-PCM": 59.4}, "energy_without_thermal_terms_by_ωB97M-V_kJ_per_mol": -19.5, "centre": "Si3", "centre's_charge": 1.89, "centre's_neighbours": [{"atoms": "Si3–O8", "group": "OH₂, which leaves", "length_ang": 2.256, "bond_order": 0.22, "charge": -0.73, "hydrogen_bonds_accepted": 0}, {"atoms": "Si3–O2", "group": "O(Si)", "length_ang": 1.677, "bond_order": 0.64, "charge": -1.02, "hydrogen_bonds_accepted": 0, "angle_from_the_leaving_atom": 178}, {"atoms": "Si3–O4", "group": "O(Si)", "length_ang": 1.638, "bond_order": 0.71, "charge": -1.01, "hydrogen_bonds_accepted": 0, "angle_from_the_leaving_atom": 79}, {"atoms": "Si3–O6", "group": "O(Si)", "length_ang": 1.633, "bond_order": 0.72, "charge": -1.01, "hydrogen_bonds_accepted": 0, "angle_from_the_leaving_atom": 82}, {"atoms": "Si3–O15", "group": "OH", "length_ang": 1.661, "bond_order": 0.7, "charge": -0.85, "hydrogen_bonds_accepted": 2, "angle_from_the_leaving_atom": 81}]}, "the products' complex"], "barrier_at_25_C_kJ_per_mol": {"ωB97M-V": 82.7, "PBE0-D3(BJ)": 76.0, "r²SCAN-D4": 66.2, "LC-ωPBE-D3(BJ)": 77.1, "ωB97M-V in C-PCM": 84.5}}, "other_saddles_or_held_points": {"about": "These are the structures' own B3LYP-D4 energies, with no thermal terms, above the reactants' complex. None is on the paths above.", "list": [{"between": ["the products' complex", "an adduct"], "is_a_saddle": true, "energy_kJ_per_mol": 67.5, "changing_bonds_ang": ["Si–O 1.88", "O–H 1.21", "O–H 1.21"]}, {"between": ["intermediate 1", "an adduct"], "is_a_saddle": true, "energy_kJ_per_mol": 67.7, "changing_bonds_ang": ["O–H 1.04", "O–H 1.50", "O–H 1.20", "O–H 1.22"]}, {"between": ["the reactants' complex", "intermediate 2"], "is_a_saddle": true, "energy_kJ_per_mol": 73.6, "changing_bonds_ang": ["Si–O 1.84", "O–H 1.06", "O–H 1.17", "O–H 1.42", "O–H 1.25"]}, {"between": ["intermediate 2", "an adduct"], "is_a_saddle": true, "energy_kJ_per_mol": 74.6, "changing_bonds_ang": ["O–H 1.16", "O–H 1.26"]}]}, "starts_in_the_search": 8533, "series": ["Si–OH, with OH or OSiH₃ on the centre, in which what changes is the number of OSiH₃ groups on the centre", "Si(OSiH₃)₃–OH with each etchant"], "structures_ang": {"the separate cluster": ["O -2.136 1.673 -0.412", "Si -0.853 0.694 -0.181", "O -0.679 -0.334 -1.424", "Si -0.400 -1.881 -1.924", "O -1.164 -0.119 1.180", "Si -0.639 -0.753 2.608", "O 0.509 1.562 -0.025", "Si 2.131 1.660 -0.311", "H -2.162 2.243 -1.194", "H -0.120 -2.741 -0.749", "H 0.766 -1.879 -2.837", "H -1.598 -2.378 -2.639", "H -0.802 -2.225 2.562", "H 0.788 -0.408 2.813", "H -1.459 -0.191 3.706", "H 2.403 2.894 -1.083", "H 2.575 0.473 -1.080", "H 2.839 1.712 0.989"], "the reactants' complex": ["Si 0.260 0.052 -3.085", "O -0.078 -0.583 -1.601", "Si -1.108 -0.646 -0.353", "O -1.132 0.784 0.412", "Si -1.941 2.057 1.065", "O -2.603 -0.983 -0.899", "Si -3.986 -0.483 -1.641", "O -0.602 -1.827 0.638", "O 1.755 -3.173 0.252", "C 1.806 2.490 0.308", "C 2.264 1.069 0.173", "O 2.798 0.788 -0.999", "O 2.159 0.223 1.062", "O 3.411 -1.715 -1.306", "O 0.916 0.572 3.467", "O -0.885 -1.443 3.213", "H -0.869 -0.237 -4.003", "H 0.441 1.518 -2.983", "H 1.494 -0.586 -3.591", "H -1.780 3.238 0.185", "H -3.380 1.723 1.194", "H -1.372 2.349 2.401", "H -4.078 -1.119 -2.975", "H -5.142 -0.888 -0.809", "H -3.967 0.993 -1.790", "H 1.366 0.530 2.587", "H 1.522 -4.042 -0.110", "H 0.894 -2.705 0.374", "H 2.645 3.170 0.096", "H 1.025 2.688 -0.442", "H 1.414 2.676 1.314", "H 3.046 -0.200 -1.075", "H 3.228 -1.943 -2.231", "H 2.790 -2.278 -0.769", "H -0.274 -0.673 3.367", "H 0.480 1.437 3.485", "H -1.770 -1.119 3.440", "H -0.745 -1.711 1.629"], "saddle 1": ["Si 2.224 3.142 -0.484", "O 1.114 2.041 -0.970", "Si 0.794 0.419 -0.688", "O 0.747 -0.112 -2.237", "Si 0.826 0.629 -3.709", "O 2.096 0.044 0.222", "Si 3.019 -1.216 0.745", "O -0.659 0.579 0.103", "O 0.331 -1.760 -0.369", "C -1.688 -1.849 4.218", "C -1.237 -1.525 2.826", "O -1.293 -0.237 2.535", "O -0.851 -2.370 2.020", "O -2.903 -0.414 -1.243", "O -1.575 3.034 0.599", "O -1.492 -2.521 -2.273", "H 3.589 2.763 -0.928", "H 1.866 4.446 -1.093", "H 2.228 3.286 0.995", "H 0.690 -0.433 -4.732", "H 2.126 1.320 -3.887", "H -0.277 1.607 -3.863", "H 4.248 -0.622 1.323", "H 3.395 -2.107 -0.378", "H 2.323 -1.992 1.797", "H -0.946 1.526 0.244", "H -0.279 -2.095 -1.073", "H -0.117 -1.969 0.485", "H -1.578 -2.921 4.420", "H -1.100 -1.263 4.941", "H -2.742 -1.551 4.335", "H -1.011 -0.042 1.590", "H -2.136 -0.039 -0.754", "H -3.139 0.265 -1.894", "H -1.416 3.657 -0.128", "H -1.118 3.428 1.359", "H -2.108 -1.803 -1.984", "H -1.953 -3.348 -2.069"], "intermediate 1": ["Si 2.078 2.992 -0.767", "O 0.904 1.912 -1.115", "Si 0.648 0.265 -0.725", "O 0.457 -0.225 -2.295", "Si 0.475 0.611 -3.716", "O 2.094 0.066 0.047", "Si 3.254 -1.056 0.352", "O -0.713 0.555 0.214", "O 0.316 -1.636 -0.329", "C -1.358 -1.948 4.323", "C -0.947 -1.531 2.943", "O -1.405 -0.349 2.582", "O -0.242 -2.226 2.208", "O -3.122 -0.452 -0.798", "O -1.491 3.083 0.731", "O -1.756 -2.657 -1.639", "H 3.395 2.585 -1.323", "H 1.696 4.291 -1.378", "H 2.232 3.193 0.698", "H 0.253 -0.386 -4.791", "H 1.780 1.277 -3.945", "H -0.611 1.619 -3.768", "H 4.483 -0.324 0.741", "H 3.530 -1.870 -0.857", "H 2.853 -1.951 1.464", "H -0.930 1.517 0.341", "H -0.422 -2.050 -0.867", "H 0.116 -1.849 0.625", "H -0.968 -2.945 4.557", "H -0.979 -1.214 5.051", "H -2.456 -1.943 4.394", "H -1.103 -0.081 1.657", "H -2.305 -0.040 -0.436", "H -3.422 0.155 -1.491", "H -1.426 3.674 -0.036", "H -0.913 3.489 1.397", "H -1.635 -2.656 -2.601", "H -2.360 -1.895 -1.450"], "saddle 2": ["Si -2.350 2.252 -2.797", "O -2.163 1.568 -1.305", "Si -1.405 0.169 -0.826", "O -0.882 -0.221 -2.410", "Si -1.023 -1.538 -3.365", "O -2.224 -1.253 -0.614", "Si -3.300 -1.925 0.436", "O -1.833 0.663 0.902", "O 0.245 0.207 -0.314", "C 1.143 0.006 4.382", "C 0.462 0.164 3.052", "O -0.812 0.071 3.009", "O 1.159 0.397 2.026", "O 2.166 -0.438 -1.800", "O 4.472 0.251 -0.622", "O 3.880 0.561 2.017", "H -3.168 3.472 -2.591", "H -1.047 2.646 -3.385", "H -3.066 1.350 -3.730", "H -0.430 -2.749 -2.740", "H -0.294 -1.259 -4.628", "H -2.441 -1.832 -3.701", "H -3.737 -3.209 -0.161", "H -4.481 -1.048 0.624", "H -2.670 -2.193 1.751", "H -2.091 1.595 0.975", "H 1.026 -0.055 -0.958", "H 0.575 0.329 0.662", "H 1.543 0.986 4.686", "H 0.446 -0.354 5.150", "H 1.995 -0.682 4.284", "H -1.313 0.344 1.919", "H 2.128 0.029 -2.649", "H 3.037 -0.182 -1.385", "H 5.139 -0.450 -0.680", "H 4.296 0.365 0.348", "H 2.894 0.526 2.080", "H 4.125 1.435 2.356"], "the products' complex": ["Si 2.468 -1.082 0.791", "O 0.843 -0.858 0.940", "Si -0.674 -1.375 0.691", "O -0.783 -2.934 1.133", "Si -0.769 -4.052 2.344", "O -1.697 -0.479 1.561", "Si -2.019 0.638 2.727", "O 0.568 -1.866 -2.760", "O -1.834 1.287 -1.613", "C 1.556 2.826 1.518", "C 0.879 2.327 0.276", "O 1.485 1.853 -0.681", "O -0.438 2.425 0.319", "O 1.359 0.667 -3.206", "O -1.113 -1.220 -0.868", "O -1.037 1.612 -4.237", "H 3.153 0.001 1.529", "H 2.835 -2.395 1.375", "H 2.860 -1.057 -0.636", "H -1.009 -5.381 1.737", "H -1.837 -3.744 3.325", "H 0.548 -4.038 3.025", "H -0.759 1.203 3.261", "H -2.759 -0.036 3.821", "H -2.863 1.708 2.152", "H 1.318 -2.386 -2.433", "H -0.896 2.024 -0.485", "H -2.772 1.436 -1.419", "H 2.633 2.943 1.348", "H 1.393 2.086 2.318", "H 1.107 3.774 1.847", "H 1.340 1.090 -2.320", "H 0.937 -0.957 -2.947", "H 0.571 1.037 -3.667", "H -1.662 0.336 -1.390", "H -0.474 -1.530 -1.585", "H -1.039 2.554 -4.462", "H -1.417 1.563 -3.328"], "saddle 3": ["Si -1.555 2.131 -2.485", "O -1.077 1.555 -1.018", "Si -0.429 0.121 -0.488", "O 0.037 -0.360 -2.101", "Si -0.336 -1.752 -2.897", "O -1.430 -1.193 -0.323", "Si -2.347 -1.944 0.816", "O -0.691 0.675 1.198", "O 1.223 -0.080 -0.006", "C 2.174 -0.347 4.648", "C 1.518 -0.114 3.315", "O 0.238 -0.033 3.304", "O 2.217 -0.006 2.274", "O 3.125 -0.848 -1.529", "O -2.973 2.008 1.701", "O 2.148 0.824 -3.426", "H -2.360 3.348 -2.223", "H -0.392 2.499 -3.328", "H -2.394 1.146 -3.209", "H 0.116 -2.959 -2.162", "H 0.385 -1.701 -4.194", "H -1.787 -1.871 -3.180", "H -2.970 -3.122 0.168", "H -3.413 -1.044 1.321", "H -1.512 -2.397 1.955", "H -1.520 1.195 1.362", "H 1.961 -0.418 -0.638", "H 1.600 0.002 0.979", "H 1.898 0.467 5.335", "H 1.788 -1.284 5.080", "H 3.265 -0.403 4.551", "H -0.229 0.288 2.224", "H 3.005 -0.219 -2.284", "H 3.978 -0.620 -1.127", "H -3.701 1.399 1.498", "H -3.102 2.754 1.094", "H 2.236 1.765 -3.210", "H 1.307 0.541 -2.995"], "intermediate 2": ["Si 1.756 -1.615 2.870", "O 1.587 -0.123 2.203", "Si 0.757 0.646 0.998", "O 0.859 2.202 1.716", "Si 1.357 2.732 3.180", "O -0.897 0.580 0.982", "Si -2.062 1.698 1.308", "O 0.631 -1.098 0.123", "O 1.530 -1.559 -3.692", "C -3.962 -1.219 -1.410", "C -2.502 -0.926 -1.580", "O -1.609 -1.700 -1.230", "O -2.251 0.245 -2.130", "O 0.265 0.686 -2.703", "O 1.575 1.108 -0.394", "O 2.633 -2.086 -1.260", "H 2.602 -2.490 2.024", "H 0.436 -2.259 3.078", "H 2.419 -1.430 4.183", "H 0.675 2.023 4.295", "H 1.028 4.177 3.275", "H 2.825 2.575 3.357", "H -2.011 2.141 2.722", "H -3.366 1.038 1.061", "H -1.939 2.878 0.419", "H 1.429 -1.447 -0.384", "H 0.859 -2.223 -3.917", "H 1.019 -0.762 -3.412", "H -4.109 -2.236 -1.029", "H -4.485 -1.088 -2.369", "H -4.386 -0.491 -0.700", "H -0.171 -1.254 -0.440", "H -1.261 0.393 -2.291", "H 0.341 1.476 -3.259", "H 1.885 2.026 -0.345", "H 0.789 0.880 -1.880", "H 2.308 -1.937 -2.185", "H 3.445 -1.561 -1.186"], "saddle 4": ["Si 2.816 -1.645 -2.085", "O 2.079 -0.386 -1.341", "Si 1.098 -0.172 0.002", "O 1.974 0.962 0.794", "Si 3.370 1.780 0.475", "O 1.104 -1.697 0.585", "Si 0.815 -2.590 1.938", "O -0.204 0.181 1.811", "O -0.192 0.392 -3.428", "C -4.664 -1.539 0.332", "C -3.308 -0.910 0.442", "O -2.839 -0.479 1.493", "O -2.652 -0.856 -0.705", "O -1.253 2.894 -0.228", "O -0.286 0.330 -0.767", "O -0.305 2.882 2.340", "H 1.832 -2.680 -2.496", "H 3.497 -1.121 -3.293", "H 3.827 -2.277 -1.199", "H 4.512 0.844 0.338", "H 3.238 2.583 -0.765", "H 3.609 2.684 1.624", "H 1.363 -3.941 1.670", "H 1.504 -2.015 3.117", "H -0.637 -2.707 2.205", "H -0.183 1.135 2.068", "H -0.877 0.970 -3.800", "H 0.644 0.746 -3.771", "H -5.279 -0.956 -0.372", "H -4.563 -2.554 -0.084", "H -5.151 -1.579 1.313", "H -1.158 -0.033 1.679", "H -0.815 3.487 -0.857", "H -0.918 1.996 -0.448", "H -1.757 -0.408 -0.615", "H -0.204 0.365 -1.763", "H 0.580 3.277 2.377", "H -0.617 3.037 1.414"]}, "run_times": ["search by a learned potential (OrbMol-v2) plus a model of solvation (38 atoms): 1,218 s on 32 vCPUs (AMD EPYC).", "convergence of saddles, with the descents to their ends, by B3LYP-D4 in C-PCM water, in PySCF, 9 runs (38 atoms): 746 to 1,926 s each on 16 vCPUs (AMD EPYC, Intel Xeon).", "relaxation of the lowest candidates by B3LYP-D4 in C-PCM water, in PySCF, 4 runs (38 atoms): 1,058 to 1,321 s each on 16 vCPUs (AMD EPYC, Intel Xeon).", "vibrations by B3LYP-D4 in C-PCM water, in PySCF, 16 runs (38 atoms): 799 to 1,802 s each on 32 vCPUs (AMD EPYC, Intel Xeon).", "def2-TZVPD single points in PySCF, in four functionals in SMD water, and in ωB97M-V also in C-PCM and a vacuum, 11 runs (38 atoms): 1,328 to 1,794 s each on 8 vCPUs (AMD EPYC, Intel Xeon).", "search by a learned potential (OrbMol-v2) plus a model of solvation, 2 runs (18 to 20 atoms): 213 to 767 s each on 16 vCPUs (AMD EPYC).", "relaxation of the lowest candidates by B3LYP-D4 in C-PCM water, in PySCF (18 atoms): 395 s on 8 vCPUs (AMD EPYC).", "vibrations by B3LYP-D4 in C-PCM water, in PySCF, 2 runs (18 to 20 atoms): 231 to 315 s each on 16 vCPUs (AMD EPYC).", "relaxation of the lowest candidates by B3LYP-D4 in C-PCM water, in PySCF, 2 runs (3 to 20 atoms): 17 to 275 s each on 4 vCPUs (AMD EPYC, Intel Xeon).", "search by a learned potential (OrbMol-v2) plus a model of solvation (3 atoms): 10 s on 4 vCPUs (AMD EPYC).", "vibrations by B3LYP-D4 in C-PCM water, in PySCF (3 atoms): 7 s on 4 vCPUs (AMD EPYC).", "def2-TZVPD single points in PySCF, in four functionals in SMD water, and in ωB97M-V also in C-PCM and a vacuum, 3 runs (3 to 20 atoms): 18 to 510 s each on 4 vCPUs (AMD EPYC)."]}